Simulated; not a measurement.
{"interface": "coincidence interface of Pnma NiSi(010) with Ta-terminated WC-type TaN(0001)", "series": ["Clean interfaces of Pnma NiSi(010) with liners and caps", "Clean interfaces of conductors with Ta-terminated WC-type TaN(0001)"], "method": "Plane-wave PAW r²SCAN in our DFT code, at 0 K, with a smooth cutoff centred on 510 eV. The cell is a superlattice of 277 atoms and 142 Å², with no vacuum. The wire, NiSi, has its own lattice, and its partner is strained to fit. The atoms and the period were relaxed with 3×2 k-points in the plane and 0.25 eV of Gaussian smearing. The works are from single points with 6×3 k-points and 0.2 eV, extrapolated to no smearing, each with a search for lower electronic states, magnetic ones included. The superlattice's k-points are staggered along z on purpose, for which our DFT code can warn of an asymmetric mesh. A parted cell has 13 Å of vacuum and a dipole correction, and was shaken and relaxed, with the atoms at the superlattice's second interface held. No reconstruction of a bare face was searched for. r²SCAN+rVV10, PBEsol and RPBE are single points on those structures, scaled to their own volumes of NiSi.", "search": "The learned potentials PET-MAD-XS and PET-MAD proposed forms of a slab, in three independent searches. They made 128 relaxations and 192 short anneals, over translations of one crystal and over the number of NiSi formula units at the interface. DFT's low forms then had 8 anneals of 20 ps on another learned potential. The orientation and the partner's termination were chosen, and not searched. The interface was kept sharp, so mixing and reaction weren't tried. The wire's termination was chosen too, and it kept its formula, though a real interface may be richer in one of its elements. r²SCAN relaxed 7 of the forms. The lowest (on the finer mesh, where several were close), or a more symmetric one within 0.03 eV of it, was closed into the superlattice, whose second interface is as cut. That was relaxed again when shaken. Nothing there was over 0.05 eV lower.", "known_errors": "On the same structures of nine interfaces with small repeats and no magnetic metal, two of them with compound wires, VASP's r²SCAN (with rVV10 for one), on other k-points, gave works of separation within 0.05 J/m², and within 1.4%, of our DFT code's. In 12 interfaces with elemental wires that were drawn at random, and in five on SiO2, further anneals of twice the length, from another seed, found no form over 0.05 eV lower. No conductor's thickness was tested. A real liner is often amorphous, off its formula, oxidised or mixed with the wire, and a small cell has no widely spaced misfit dislocations.", "lab_check": "This sort missed its lab check, of works of adhesion. Differences between pairs were off by 1.35 J/m², or 143% of their measured size. Ours was the weakest of the one to three interfaces that we calculated for a pair. Those are at 0 K, and their bare faces can be far more reactive than real ones, while most measurements were made hot.", "doubts": ["The partner is strained by up to 3.5%, which a thick film wouldn't be.", "Some of these results are doubtful; see the notes after them."], "works": {"about": "The work of adhesion parts the two materials, and leaves a perfect face of NiSi, for which any atoms come from or go to its bulk. Where the interface had moved the partner's atoms far, its face was also relaxed as cut, and the lower one counts. The work of separation leaves each face with the atoms that it had at the interface, in the nearest minimum, which needn't be their lowest. The last work parts the wire itself, and leaves its 24 nearest atoms in the cell on the partner, in the nearest minimum.", "work_of_adhesion_J_m2": {"r²SCAN": 4.51, "r²SCAN+rVV10": 5.11, "PBEsol": 4.72, "RPBE": 3.87}, "work_of_separation_J_m2": {"r²SCAN": 4.55, "r²SCAN+rVV10": 5.15, "PBEsol": 4.75, "RPBE": 3.9}, "work_of_parting_within_the_wire_J_m2": {"r²SCAN": 3.08, "r²SCAN+rVV10": 3.64, "PBEsol": 3.36, "RPBE": 2.44}, "weaker_cut_by_the_works_of_separation_and_of_parting": {"within the wire": ["r²SCAN", "r²SCAN+rVV10", "PBEsol", "RPBE"]}}, "r²SCAN": {"surface_cells_of_wire_and_partner": [5, 19], "angle_between_their_shortest_lattice_vectors_deg": 7.4, "wire_strain_percent": 0, "partner_principal_strains_percent": [3.5, -3.0], "wire_thickness_A": 12.4, "partner_thickness_A": 10.9, "wire_atoms_in_a_full_layer": 20, "wire_atoms_added_at_the_interface": 4, "wires_outer_layers": [{"atoms": 24, "spacing_from_the_partners_first_layer_A": 2.2}], "pairs_across_the_interface": {"Ni-N": {"shortest_A": 3.49}, "Ni-Ta": {"shortest_A": 2.49, "within_3.53_A": {"pairs_per_nm2": 27.4, "mean_A": 2.88}}, "Si-N": {"shortest_A": 3.63}, "Si-Ta": {"shortest_A": 2.53, "within_3.37_A": {"pairs_per_nm2": 25.3, "mean_A": 2.79}}}, "layers": {"the wire's first layer": {"Ni": {"atoms": 12, "bader_charge_e": -0.65, "range_of_heights_A": 0.61}, "Si": {"atoms": 12, "bader_charge_e": 0.02, "range_of_heights_A": 0.19}}, "the partner's first layer": {"Ta": {"atoms": 19, "bader_charge_e": 1.19, "range_of_heights_A": 0.15}}, "the wire's middle": {"Ni": {"atoms": 21, "bader_charge_e": -0.54}, "Si": {"atoms": 19, "bader_charge_e": 0.54}}, "the partner's middle": {"N": {"atoms": 19, "bader_charge_e": -1.66}, "Ta": {"atoms": 38, "bader_charge_e": 1.68}}}, "work_functions_of_the_bare_faces_eV": {"wire": 4.84, "partner, as strained": 5.09}, "sum_of_the_sizes_of_the_atoms_moments_muB": {"joined": 0.0, "parted between the materials": 4.5, "parted within the wire": 0.0}, "with_more_or_fewer_of_the_wires_atoms": {"about": "These are on the relaxations' mesh, with atoms taken from or given to bulk NiSi. The search's slabs have only about 8 Å of the wire, with a free face, and could slide and rebuild.", "lowest_slab_found_by_atoms_added_eV": {"0": 2.45, "+2": 0.76, "+4": 0.0, "+6": 1.48}}}, "structure": {"about": "The superlattice's repeat, relaxed in r²SCAN, in Å. The interface is at z = 11.64, with the wire below it, and x is the wire's [100].", "cell": [[5.11, 5.57, 0.0], [-15.33, 11.14, 0.0], [-0.8, 1.39, 23.283]], "atoms": ["Ni -5.706 10.782 0.133", "Si 3.203 4.311 0.188", "Ni -13.407 11.469 0.210", "Si -9.020 13.521 0.212", "Si -11.714 9.911 0.244", "Ni 1.537 6.147 0.250", "Si -7.123 8.720 0.261", "Si 0.641 2.353 0.281", "Si -9.802 7.371 0.289", "Ni -10.764 12.067 0.304", "Ni -8.191 11.133 0.304", "Si -1.726 4.547 0.310", "Ni -1.057 0.913 0.331", "Si -1.801 9.191 0.352", "Si -4.217 8.342 0.368", "Ni -0.877 6.773 0.406", "Ni -5.947 6.600 0.428", "Ni -3.200 11.145 0.428", "Ni -3.438 6.082 0.469", "Si 0.846 8.458 0.471", "Ni -10.801 14.223 1.748", "Si -9.954 16.374 1.754", "Si -7.140 12.462 1.819", "Si -12.503 12.711 1.829", "Ni -8.217 14.823 1.863", "Ni 1.780 3.716 1.897", "Si -9.843 10.752 1.922", "Si 0.143 5.344 1.933", "Ni -0.776 3.148 1.949", "Si 2.619 7.217 1.952", "Ni -10.764 8.619 1.974", "Si -4.979 5.385 2.106", "Si -7.452 6.957 2.129", "Ni -5.750 8.605 2.130", "Ni -3.251 3.899 2.144", "Si -2.356 7.156 2.159", "Si -4.843 10.790 2.188", "Ni -8.221 9.204 2.201", "Ni -0.655 8.702 2.225", "Ni -3.187 9.304 2.260", "Si 3.487 4.317 3.453", "Ni -0.760 0.943 3.457", "Ni -10.903 12.098 3.496", "Si -9.213 13.598 3.503", "Ni -13.490 11.400 3.510", "Si 0.931 2.442 3.550", "Si -11.784 9.900 3.573", "Ni 1.798 5.870 3.618", "Ni -8.344 11.411 3.638", "Si -1.596 4.414 3.703", "Si -9.284 7.981 3.736", "Ni -0.735 6.573 3.755", "Ni -5.843 12.061 3.770", "Si 0.954 8.085 3.782", "Ni -3.314 5.885 3.811", "Si -6.687 9.850 3.811", "Si -4.208 8.060 3.866", "Ni -3.305 11.387 3.868", "Si -1.594 9.932 3.876", "Ni -5.867 6.538 3.888", "Si -10.002 16.392 5.138", "Ni -10.859 14.208 5.151", "Si -12.530 12.688 5.161", "Ni -8.315 14.881 5.215", "Ni 1.934 3.735 5.218", "Si -10.012 10.827 5.231", "Si 2.822 7.142 5.240", "Ni -0.610 3.082 5.244", "Si -7.472 12.700 5.315", "Ni -10.893 8.633 5.332", "Si 0.273 5.271 5.338", "Ni -8.347 9.289 5.379", "Ni -3.169 3.768 5.419", "Si -2.317 7.146 5.458", "Si -4.931 10.795 5.491", "Ni -0.625 8.652 5.497", "Si -4.882 5.260 5.512", "Si -7.471 7.112 5.524", "Ni -3.218 9.298 5.536", "Ni -5.782 8.623 5.569", "Ni -0.692 0.969 6.817", "Ni -13.499 11.437 6.830", "Si -11.790 15.431 6.880", "Si -9.316 13.649 6.883", "Ni -10.981 12.110 6.888", "Si 0.954 2.509 6.928", "Ni 1.921 5.865 6.932", "Ni -8.484 11.429 6.944", "Si -11.820 9.907 6.963", "Si -1.479 4.374 6.983", "Ni -0.630 6.550 7.046", "Si -9.376 8.006 7.049", "Ni -5.949 12.094 7.093", "Ni -3.227 5.832 7.105", "Si 1.057 8.056 7.110", "Ni -3.324 11.368 7.156", "Si -6.845 9.891 7.167", "Ni -5.852 6.507 7.201", "Si -1.605 9.870 7.226", "Si -4.155 8.026 7.238", "Si -10.016 16.446 8.443", "Ni -8.334 14.944 8.531", "Si -12.548 12.649 8.554", "Ni 1.994 3.712 8.567", "Ni -10.842 14.210 8.595", "Si 3.004 7.073 8.599", "Si -10.044 10.898 8.611", "Si -7.658 12.738 8.627", "Ni -0.492 3.251 8.656", "Ni -8.471 9.198 8.690", "Ni -3.011 3.753 8.696", "Si -2.205 7.031 8.728", "Si 0.496 5.400 8.738", "Si -4.964 10.878 8.753", "Ni -11.028 8.643 8.780", "Ni -0.501 8.588 8.806", "Ni -5.845 8.629 8.806", "Si -4.812 5.221 8.813", "Si -7.531 7.101 8.833", "Ni -3.219 9.286 8.899", "Ni -13.655 11.483 10.169", "Ni -11.112 12.145 10.357", "Ni 2.283 5.610 10.412", "Ni -3.219 5.652 10.424", "Ni -5.872 6.537 10.431", "Si 0.854 2.585 10.468", "Si -9.484 14.730 10.487", "Si -12.077 14.568 10.497", "Si -9.771 7.666 10.502", "Ni -6.496 11.970 10.510", "Si -1.137 4.722 10.514", "Si -12.058 9.943 10.515", "Ni -3.214 11.501 10.572", "Ni 0.118 6.682 10.585", "Si 4.496 6.007 10.589", "Si -4.240 7.957 10.592", "Si -7.323 9.702 10.614", "Si -1.466 9.994 10.618", "Ni -1.746 2.472 10.642", "Si -8.820 12.175 10.644", "Si 1.154 8.767 10.662", "Ni -9.724 9.941 10.700", "Ni -5.061 9.978 10.759", "Ni -2.036 7.852 10.778", "Ta -12.733 13.175 12.632", "Ta 0.721 4.402 12.647", "Ta -6.709 13.802 12.659", "Ta -13.793 10.526 12.690", "Ta 1.796 6.990 12.698", "Ta -9.751 13.479 12.725", "Ta -11.650 15.833 12.732", "Ta -3.071 9.159 12.752", "Ta -2.307 4.082 12.761", "Ta -10.804 10.908 12.766", "Ta -4.903 11.482 12.769", "Ta -5.964 8.750 12.770", "Ta -8.819 8.509 12.774", "Ta -4.101 6.426 12.775", "Ta -0.123 9.327 12.776", "Ta -1.193 6.633 12.779", "Ta -7.834 11.162 12.782", "Ta -7.027 6.113 12.786", "Ta -0.350 1.762 12.787", "N -11.366 14.150 14.154", "N 2.087 5.354 14.157", "N -8.361 14.456 14.158", "N -12.426 11.510 14.161", "N 1.020 2.729 14.169", "N -10.509 9.187 14.178", "N -10.273 16.790 14.185", "N -1.949 2.410 14.191", "N 0.187 7.666 14.196", "N -6.477 12.128 14.202", "N -0.882 5.033 14.203", "N -9.439 11.818 14.211", "N -2.768 7.415 14.214", "N -4.643 9.775 14.220", "N -3.857 4.761 14.234", "N -8.637 6.832 14.235", "N -7.538 9.474 14.236", "N -1.694 10.050 14.243", "N -5.688 7.107 14.244", "Ta -12.701 13.176 15.585", "Ta 0.743 4.373 15.590", "Ta -8.662 16.112 15.597", "Ta -6.768 13.779 15.600", "Ta -11.627 15.810 15.601", "Ta -9.734 13.478 15.603", "Ta 1.814 7.009 15.606", "Ta -0.329 1.739 15.617", "Ta -10.810 10.839 15.619", "Ta -2.223 4.073 15.634", "Ta -7.843 11.139 15.635", "Ta -1.149 6.712 15.640", "Ta -8.922 8.496 15.644", "Ta -4.891 11.428 15.648", "Ta -0.072 9.350 15.649", "Ta -3.026 9.068 15.656", "Ta -5.970 8.784 15.658", "Ta -4.101 6.426 15.659", "Ta -7.052 6.142 15.669", "N -11.353 14.153 17.036", "N -8.388 14.456 17.041", "N 2.094 5.350 17.041", "N -14.307 13.862 17.042", "N -12.426 11.517 17.044", "N -10.273 16.788 17.047", "N -9.466 11.815 17.057", "N -1.939 2.423 17.060", "N -10.541 9.180 17.065", "N -6.501 12.118 17.068", "N -0.865 5.054 17.072", "N 0.207 7.694 17.074", "N -7.580 9.470 17.086", "N -3.827 4.761 17.093", "N -4.624 9.759 17.100", "N -3.546 12.404 17.101", "N -2.753 7.404 17.102", "N -5.703 7.114 17.109", "N -1.675 10.043 17.109", "Ta -9.746 13.476 18.478", "Ta -12.702 13.177 18.482", "Ta 1.831 7.015 18.488", "Ta -11.624 15.815 18.490", "Ta -8.666 16.111 18.492", "Ta -0.326 1.744 18.494", "Ta 0.754 4.377 18.495", "Ta -7.858 11.133 18.502", "Ta -6.782 13.777 18.502", "Ta -10.821 10.834 18.514", "Ta -1.136 6.715 18.529", "Ta -2.206 4.082 18.531", "Ta -0.059 9.353 18.531", "Ta -4.899 11.425 18.534", "Ta -8.933 8.497 18.540", "Ta -5.976 8.779 18.543", "Ta -4.094 6.423 18.555", "Ta -3.019 9.064 18.560", "Ta -7.054 6.139 18.561", "N -8.415 14.457 19.900", "N 2.139 5.364 19.903", "N -11.359 14.149 19.904", "N -9.488 11.824 19.906", "N 0.242 7.666 19.917", "N -10.294 16.795 19.917", "N -14.309 13.854 19.919", "N -1.903 2.437 19.924", "N -12.416 11.509 19.925", "N -6.497 12.125 19.926", "N -7.588 9.476 19.951", "N -0.840 5.051 19.951", "N -10.554 9.184 19.959", "N -3.801 4.750 19.964", "N -4.634 9.766 19.971", "N -5.695 7.109 19.980", "N -3.565 12.411 19.983", "N -2.747 7.384 19.996", "N -1.700 10.045 20.001", "Ta 1.862 7.042 21.324", "Ta -7.904 11.197 21.326", "Ta -9.766 13.466 21.331", "Ta -12.706 13.131 21.354", "Ta -6.839 13.784 21.362", "Ta 0.819 4.392 21.363", "Ta -0.087 9.301 21.376", "Ta -0.340 1.745 21.382", "Ta -8.736 16.132 21.385", "Ta -11.604 15.769 21.408", "Ta -4.951 11.445 21.409", "Ta -5.986 8.781 21.414", "Ta -1.116 6.737 21.421", "Ta -4.139 6.348 21.449", "Ta -10.824 10.837 21.452", "Ta -7.130 6.185 21.466", "Ta -8.928 8.512 21.467", "Ta -3.072 9.076 21.471", "Ta -2.147 4.115 21.474"]}, "notes_on_the_results": {"doubts": ["The searches didn't all end on one form, so a lower one may have been missed."]}, "run_times": ["search for the interface's forms with the learned potentials PET-MAD-XS and PET-MAD, 3 runs (233 atoms): 1,839 to 3,098 s each on 16 vCPUs (AMD EPYC, Intel Xeon).", "r²SCAN relaxation of a bulk crystal, in our DFT code, 2 runs (2 to 8 atoms): 20 to 42 s each on 8 vCPUs (AMD EPYC).", "r²SCAN relaxation, in our DFT code, 8 runs (233 to 277 atoms): 25 to 53 s each on one H200.", "anneals by molecular dynamics, and relaxations with a learned potential, and not DFT, 2 runs (235 to 237 atoms): 450 to 488 s each on one shared H100.", "r²SCAN relaxation, in our DFT code, 2 runs (235 atoms): 746 to 992 s each on 16 vCPUs (AMD EPYC).", "search for the second interface's translation with the learned potential PET-MAD (277 atoms): 446 s on 8 vCPUs (AMD EPYC).", "r²SCAN relaxation, in our DFT code, 3 runs (277 atoms): 19 to 39 s each on one H100.", "r²SCAN single point, in our DFT code, 4 runs (273 to 277 atoms): 120 to 674 s each on one H200.", "r²SCAN+rVV10 relaxation of a bulk crystal, in our DFT code (8 atoms): 56 s on 8 vCPUs (AMD EPYC).", "r²SCAN+rVV10 single point, in our DFT code, 4 runs (273 to 277 atoms): 123 to 740 s each on one H200.", "PBEsol relaxation of a bulk crystal, in our DFT code (8 atoms): 48 s on 8 vCPUs (AMD EPYC).", "PBEsol single point, in our DFT code, 4 runs (273 to 277 atoms): 67 to 111 s each on one H200.", "RPBE relaxation of a bulk crystal, in our DFT code (8 atoms): 53 s on 8 vCPUs (AMD EPYC).", "RPBE single point, in our DFT code, 3 runs (273 to 277 atoms): 67 to 106 s each on one H200.", "RPBE single point, in our DFT code (277 atoms): 125 s on one H100."]}